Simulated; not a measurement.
{"reaction": "IrCl(CO)3 + Si2H6 → Ir(SiH3)(CO)3 + SiH3Cl", "what": "Silylation in the gas: Cl on Ir changes places with SiH3 on the Si of Si2H6.", "about": "One reaction of two uncharged molecules in the gas. The first is a precursor for atomic layer or chemical vapour deposition, a fragment of one or the product of its earlier exchanges, and the other a co-reactant, etchant, by-product or radical that it may meet. Such reactions run where doses overlap, and are only analogues of those on a surface. The reaction was listed by rule, so the same pair may react faster in another way, and its molecules may never have been made. Each is taken as a monomer, though some, such as BH3 and many of Al's, dimerise. Formulas show which atoms are joined, and no multiple bonds.", "method": {"program": "PySCF 2.15.1, in Gaussian basis sets with density fitting. Elements beyond Kr have scalar-relativistic core potentials, and lighter ones no relativity.", "search": "The learned potential OrbMol-v2 searched each molecule's shapes, conformers and spins. It sought the path from random guesses with the bonds half made, and by drawing the free molecules together, and followed each saddle down on both sides. Isomers of one complex are taken to interconvert freely.", "structures": "The lowest few forms of each molecule and the lowest path's saddles were relaxed in ωB97X-D3(BJ), in def2-TZVP with def2-SVP on C and H. So were that path's intermediates, and the reactants' complex and the deepest one where the potential binds them by over 34 kJ/mol, in one whole spin. That functional also gave the harmonic vibrations (by finite differences), the dipoles, the Mayer bond orders and the Hirshfeld charges, whose free atoms are spherical, spin-restricted Hartree–Fock ones.", "energies": "Single points on those structures in def2-TZVPD, with no counterpoise correction. ωB97M-V is the main method, and each molecule has the spin that is lowest in it. Open shells are unrestricted, and so is a singlet saddle, pair's complex or molecule with a partly filled d shell, where ωB97X-D3(BJ) finds that lower. Those states were tested for stability only in that functional, from which the others start. The d⁰ molecules of Cr, Ru and Os were tested too, unless a doubt says otherwise, but are taken as open shells only where all four functionals prefer that by 8 kJ/mol or more, since exact exchange favours it. Other singlet molecules are restricted and untested. r²SCAN has no exact exchange, and usually puts barriers too low. Spin–orbit coupling is left out, but for the levels of free O, OH and halogen atoms, which are from separate first-order PBE0 runs in our DFT code.", "CCSD(T)": "On restricted Hartree–Fock orbitals with a frozen core, in def2-TZVPP, plus MP2's change on going to def2-QZVPP. It isn't extrapolated to a complete basis. Transition metals' outer s and p shells, and the d shells of Ga to Br and In to I, are correlated in these valence bases with no counterpoise correction, which overbinds their saddles and complexes (by up to 26 kJ/mol, or 39%, in a few tests in MP2).", "thermal_terms": "Ideal gases at 1 bar, of rigid rotors with unscaled harmonic vibrations, each in one conformer. The entropy of modes under about 100 cm⁻¹ is damped by Grimme's formula. All the methods share these terms."}, "known_errors": ["Against measurements on small molecules, ωB97M-V missed three of our five marks. Its reaction enthalpies are off by 7 kJ/mol on average (8%) in 27 cases with no transition metal, which passed, and by 20 (24%) in 14 with one, which missed. Its 16 rates of abstraction are off threefold on average, which passed. Its 12 other rates are off twentyfold, and their changes between like cases by 106%, which missed. The worst are its only two of transition metals: Ti(NMe2)4 with NH3 is ten million times too slow, for no known reason, and Fe(CO)4 with H2, which changes spin, 20,000 times too fast. Its 20 activation energies are off by 7 kJ/mol (42%), which missed. In that order CCSD(T), which lacks that Ti case, is off by 6%, 16%, elevenfold, eightfold and 21%. Four more cases have no calculated rate. Nearly all the rates are of silanes and germanes, and none is of Mo, W, Ru, Rh or Ir, nor of an exchange between centres, a silylation, an addition to an oxo or a transfer of O.", "In 47 random cases with a rate, most of them small, a separate search from other random starts gave one over ten times higher in 1 (2%), by 300,000 times, and over ten times lower in 2.", "DFT refines only the potential's lowest saddle for a stage, unless that fails. "], "molecules": {"IrCl(CO)3": {"spin": "singlet", "reacting_bonds": ["Ir–Cl 2.33 Å, order 0.75"], "charges_e": ["Ir -0.00"], "dipole_D": 2.78, "symmetry_number": 2}, "Si2H6": {"spin": "singlet", "reacting_bonds": ["Si–Si 2.33 Å, order 0.95"], "charges_e": ["Si +0.20"], "dipole_D": 0.0, "symmetry_number": 6}, "Ir(SiH3)(CO)3": {"spin": "singlet", "reacting_bonds": ["Ir–Si 2.44 Å, order 0.73"], "charges_e": ["Ir -0.10"], "dipole_D": 1.49, "symmetry_number": 2}, "SiH3Cl": {"spin": "singlet", "reacting_bonds": ["Si–Cl 2.05 Å, order 1.13"], "charges_e": ["Si +0.34"], "dipole_D": 1.34, "symmetry_number": 3}}, "reaction_enthalpy_at_298_K_kJ_mol": {"ωB97M-V": -59.4, "PW6B95-D3(BJ)": -54.2, "PBE0-D3(BJ)": -53.3, "r²SCAN-D4": -53.5, "CCSD(T)": -53.4, "range": "6.1 kJ/mol, 11% of their mean size", "signs": "agree"}, "of_which_zero_point_kJ_mol": 1.9, "reaction_entropy_at_298_K_J_mol_K": 8.5, "ωB97M-V_reaction_free_energy_at_1_bar_kJ_mol": {"100 °C": -62.2, "200 °C": -62.4, "300 °C": -62.4, "400 °C": -62.4}, "paths": [{"whole_spin": "singlet", "tries": 240, "path": "The lowest found, which DFT didn't confirm whole, so it has no rate. A lower one may exist.", "stages": [{"no_saddle_in_DFT": "The potential has one between the reactants' complex and the products' complex. DFT converged no saddle from it.", "electronic_energy_of_the_potentials_saddle_over_the_free_reactants_kJ_mol": {"ωB97M-V": 39.3, "PW6B95-D3(BJ)": 44.8, "PBE0-D3(BJ)": 38.2, "r²SCAN-D4": 39.1, "range": "6.6 kJ/mol, 16% of their mean size", "signs": "agree"}}], "lowest_complexes_found": [{"what": "an intermediate that of the reacting bonds has only the old Ir–Cl and the new Ir–Si, off the path that was found", "enthalpy_over_the_free_reactants_at_298_K_kJ_mol": {"ωB97M-V": -110.2, "PW6B95-D3(BJ)": -85.6, "PBE0-D3(BJ)": -96.3, "r²SCAN-D4": -89.2, "range": "24.6 kJ/mol, 26% of their mean size", "signs": "agree"}, "entropy_at_298_K_J_mol_K": -165.7, "parting": ["Ir–Cl 2.43 Å, order 0.65", "Si–Si 3.32 Å, order 0.07"], "forming": ["Ir–Si 2.39 Å, order 0.76", "Si–Cl 3.26 Å, order 0.06"], "other_bonds_between_the_two": ["Ir–Si 2.43 Å, order 0.67"], "charge_on_the_first_reactants_atoms_e": 0.12}]}], "doubts": ["Some of these results are doubtful; see the notes after them."], "notes_on_the_results": {"doubts": ["On the potential the singlet saddle's descent towards the reactants stops in a strained form, about 51 kJ/mol over them. The way between the two wasn't sought, so the barrier may be higher."]}, "run_times": ["search over shapes, conformers and spins, with the learned potential OrbMol-v2, 4 runs (5 to 11 atoms): 12 to 33 s each on 4 vCPUs (AMD EPYC, Intel Xeon).", "ωB97X-D3(BJ) relaxations and vibrations, and single points in four functionals, in PySCF (8 atoms): 3,676 s on 16 vCPUs (Intel Xeon).", "ωB97X-D3(BJ) relaxations and vibrations, and single points in four functionals, in PySCF, 2 runs (5 to 8 atoms): 37 to 60 s each on 4 vCPUs (AMD EPYC).", "ωB97X-D3(BJ) relaxations and vibrations, and single points in four functionals, in PySCF (11 atoms): 433 s on 8 vCPUs (AMD EPYC).", "search for a reaction's path, with the learned potential OrbMol-v2, 2 runs (16 atoms): 580 to 752 s each on 16 vCPUs (AMD EPYC, Intel Xeon).", "ωB97X-D3(BJ) saddle search and vibrations, and single points in four functionals, in PySCF (16 atoms): 6,064 s on 16 vCPUs (Intel Xeon).", "ωB97X-D3(BJ) relaxation of a complex, its vibrations, and single points in four functionals, in PySCF (16 atoms): 2,235 s on 16 vCPUs (AMD EPYC).", "CCSD(T) in a triple-zeta basis, and MP2 in that and a quadruple-zeta one, in PySCF, 2 runs (8 to 11 atoms): 1,254 to 1,909 s each on 16 vCPUs (AMD EPYC).", "CCSD(T) in a triple-zeta basis, and MP2 in that and a quadruple-zeta one, in PySCF, 2 runs (5 to 8 atoms): 24 to 59 s each on 4 vCPUs (AMD EPYC)."]}